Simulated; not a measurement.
{"series": "Selective deposition: Ta(NtBu)(NMe₂)₃ [(tert-butylimido)tris(dimethylamido)tantalum] on a layer of SiMe₃(NMe₂) [(dimethylamino)trimethylsilane] on each surface", "what_changes": "the surface", "about": "These values are gathered from the members' own records, and the series may have further members that aren't given here. A pair of members is compared in the methods that have both. The methods disagree on it if two put it in opposite orders, each by more than any stated margin, and it's otherwise too close to tell if one is within that margin. Signs are counted likewise. A percentage is null where the mean size is within the margin. Agreement between methods doesn't show that they're right.", "quantities": [{"quantity": "the whole precursor's adsorption energy on the full layer, in eV", "methods_and_checks": ["Plane-wave PAW DFT on slabs in the DFT code. Learned potentials proposed the structures, r²SCAN+rVV10 converged them, and any other method is a single point on those. Energies have no zero-point terms. Each member has the fastest of its searched reactions, by transition-state theory at 250 °C and 10 Pa, so the sort can change along the series. A product can fall back until its by-product leaves, or until a further step uses it up, which is assumed to take a second. An H atom that splits off an arriving molecule on a metal is assumed not to return. The layer is one packing in a small periodic cell, on an ideal slab, and a missing molecule repeats in every cell. A real layer has a range of gaps, and boundaries and dirt, and can spread aside to make room. A co-reactant can also change it, as by hydrolysing a silane's remaining ligands. So these numbers don't say whether a real film grows. No barrier in a layer has been checked against a measurement. Forty cases on layers were searched again, from another seed and with twice the effort. In r²SCAN+rVV10, 76 bound states moved by 0.06 eV on average (5% of the binding), and three were lower by 0.2 to 0.9 eV. 126 reactions' tops moved by 0.15 eV (13% of their mean distance from the gas's level): 12 were lower by 0.2 to 1.3 eV, and 14 higher by 0.2 to 1.0. So the fastest rate at 250 °C moved over a hundredfold on 17 of 75 faces. Both searches share their potentials and their rules for sites, and can miss the same path. These are calculated steps on ideal slabs, and no forecast of whether or where a film grows, even where the methods agree. A rule that we built on such steps called 22 of 50 published cases of selective deposition rightly (44%), where always saying “no selectivity” gets 25."], "members": [{"member": "amorphous SiO₂ with 4.1 OH per nm²", "r²SCAN+rVV10": -0.67, "rev-vdW-DF2": -0.59, "optB88-vdW": -0.94, "HSE06-D3(BJ)": -0.76, "ωB97M-V": -0.79}, {"member": "bare Mo(110)", "r²SCAN+rVV10": -0.67, "rev-vdW-DF2": -0.52, "optB88-vdW": -0.93}, {"member": "bare Ru(0001)", "r²SCAN+rVV10": -0.77, "rev-vdW-DF2": -0.66, "optB88-vdW": -0.96}, {"member": "methylated amorphous SiO₂ (a model of SiOCH), with 2.8 Si–CH₃ and 1.4 OH per nm²", "r²SCAN+rVV10": -0.93, "rev-vdW-DF2": -0.86, "optB88-vdW": -1.29, "HSE06-D3(BJ)": -1.09, "ωB97M-V": -1.07}]}, {"quantity": "the energy of the fastest reaction's top on the full layer, from the reactants, in eV", "methods_and_checks": ["Plane-wave PAW DFT on slabs in the DFT code. Learned potentials proposed the structures, r²SCAN+rVV10 converged them, and any other method is a single point on those. Energies have no zero-point terms. Each member has the fastest of its searched reactions, by transition-state theory at 250 °C and 10 Pa, so the sort can change along the series. A product can fall back until its by-product leaves, or until a further step uses it up, which is assumed to take a second. An H atom that splits off an arriving molecule on a metal is assumed not to return. The layer is one packing in a small periodic cell, on an ideal slab, and a missing molecule repeats in every cell. A real layer has a range of gaps, and boundaries and dirt, and can spread aside to make room. A co-reactant can also change it, as by hydrolysing a silane's remaining ligands. So these numbers don't say whether a real film grows. No barrier in a layer has been checked against a measurement. Forty cases on layers were searched again, from another seed and with twice the effort. In r²SCAN+rVV10, 76 bound states moved by 0.06 eV on average (5% of the binding), and three were lower by 0.2 to 0.9 eV. 126 reactions' tops moved by 0.15 eV (13% of their mean distance from the gas's level): 12 were lower by 0.2 to 1.3 eV, and 14 higher by 0.2 to 1.0. So the fastest rate at 250 °C moved over a hundredfold on 17 of 75 faces. Both searches share their potentials and their rules for sites, and can miss the same path. These are calculated steps on ideal slabs, and no forecast of whether or where a film grows, even where the methods agree. A rule that we built on such steps called 22 of 50 published cases of selective deposition rightly (44%), where always saying “no selectivity” gets 25."], "members": [{"member": "amorphous SiO₂ with 4.1 OH per nm²", "note": "O–H* + Ta(NtBu)(NMe₂)₃ → O–Ta(NtBu)(NMe₂)₂* + HNMe₂. Its top is a constrained structure, and no saddle.", "r²SCAN+rVV10": 1.25, "rev-vdW-DF2": 1.59, "optB88-vdW": 1.06, "HSE06-D3(BJ)": 1.42, "ωB97M-V": 1.01}, {"member": "bare Mo(110)", "note": "Ta(NtBu)(NMe₂)₃ → C₁₀H₂₆N₄Ta* + H*, by C–H scission. Its product has a TaC₁₀H₂₆N₄ with no bond to the face or the layer. Whether that would stay wasn't calculated.", "r²SCAN+rVV10": 0.59, "rev-vdW-DF2": 0.82, "optB88-vdW": 0.58}, {"member": "bare Ru(0001)", "note": "Ta(NtBu)(NMe₂)₃ → C₁₀H₂₆N₄Ta* + H*, by C–H scission. Somewhere on its path inhibitors have moved across the face, with no barrier calculated for that.", "r²SCAN+rVV10": 0.66, "rev-vdW-DF2": 0.92, "optB88-vdW": 0.52}, {"member": "methylated amorphous SiO₂ (a model of SiOCH), with 2.8 Si–CH₃ and 1.4 OH per nm²", "note": "O–H* + Ta(NtBu)(NMe₂)₃ → O–Ta(NtBu)(NMe₂)₂* + HNMe₂.", "r²SCAN+rVV10": -0.29, "rev-vdW-DF2": -0.21, "optB88-vdW": -0.68, "HSE06-D3(BJ)": -0.4, "ωB97M-V": -0.35}]}, {"quantity": "the whole precursor's adsorption energy on the layer with one molecule missing, in eV", "methods_and_checks": ["Plane-wave PAW DFT on slabs in the DFT code. Learned potentials proposed the structures, r²SCAN+rVV10 converged them, and any other method is a single point on those. Energies have no zero-point terms. Each member has the fastest of its searched reactions, by transition-state theory at 250 °C and 10 Pa, so the sort can change along the series. A product can fall back until its by-product leaves, or until a further step uses it up, which is assumed to take a second. An H atom that splits off an arriving molecule on a metal is assumed not to return. The layer is one packing in a small periodic cell, on an ideal slab, and a missing molecule repeats in every cell. A real layer has a range of gaps, and boundaries and dirt, and can spread aside to make room. A co-reactant can also change it, as by hydrolysing a silane's remaining ligands. So these numbers don't say whether a real film grows. No barrier in a layer has been checked against a measurement. Forty cases on layers were searched again, from another seed and with twice the effort. In r²SCAN+rVV10, 76 bound states moved by 0.06 eV on average (5% of the binding), and three were lower by 0.2 to 0.9 eV. 126 reactions' tops moved by 0.15 eV (13% of their mean distance from the gas's level): 12 were lower by 0.2 to 1.3 eV, and 14 higher by 0.2 to 1.0. So the fastest rate at 250 °C moved over a hundredfold on 17 of 75 faces. Both searches share their potentials and their rules for sites, and can miss the same path. These are calculated steps on ideal slabs, and no forecast of whether or where a film grows, even where the methods agree. A rule that we built on such steps called 22 of 50 published cases of selective deposition rightly (44%), where always saying “no selectivity” gets 25."], "members": [{"member": "amorphous SiO₂ with 4.1 OH per nm²", "r²SCAN+rVV10": -0.76, "rev-vdW-DF2": -0.69, "optB88-vdW": -1.07, "HSE06-D3(BJ)": -0.89, "ωB97M-V": -0.87}, {"member": "bare Mo(110)", "r²SCAN+rVV10": -2.63, "rev-vdW-DF2": -2.24, "optB88-vdW": -2.48}, {"member": "bare Ru(0001)", "r²SCAN+rVV10": -2.4, "rev-vdW-DF2": -1.75, "optB88-vdW": -1.94}]}, {"quantity": "the energy of the fastest reaction's top on the layer with one molecule missing, from the reactants, in eV", "methods_and_checks": ["Plane-wave PAW DFT on slabs in the DFT code. Learned potentials proposed the structures, r²SCAN+rVV10 converged them, and any other method is a single point on those. Energies have no zero-point terms. Each member has the fastest of its searched reactions, by transition-state theory at 250 °C and 10 Pa, so the sort can change along the series. A product can fall back until its by-product leaves, or until a further step uses it up, which is assumed to take a second. An H atom that splits off an arriving molecule on a metal is assumed not to return. The layer is one packing in a small periodic cell, on an ideal slab, and a missing molecule repeats in every cell. A real layer has a range of gaps, and boundaries and dirt, and can spread aside to make room. A co-reactant can also change it, as by hydrolysing a silane's remaining ligands. So these numbers don't say whether a real film grows. No barrier in a layer has been checked against a measurement. Forty cases on layers were searched again, from another seed and with twice the effort. In r²SCAN+rVV10, 76 bound states moved by 0.06 eV on average (5% of the binding), and three were lower by 0.2 to 0.9 eV. 126 reactions' tops moved by 0.15 eV (13% of their mean distance from the gas's level): 12 were lower by 0.2 to 1.3 eV, and 14 higher by 0.2 to 1.0. So the fastest rate at 250 °C moved over a hundredfold on 17 of 75 faces. Both searches share their potentials and their rules for sites, and can miss the same path. These are calculated steps on ideal slabs, and no forecast of whether or where a film grows, even where the methods agree. A rule that we built on such steps called 22 of 50 published cases of selective deposition rightly (44%), where always saying “no selectivity” gets 25."], "members": [{"member": "amorphous SiO₂ with 4.1 OH per nm²", "note": "O–H* + Ta(NtBu)(NMe₂)₃ → O–Ta(NtBu)(NMe₂)₂* + HNMe₂. Somewhere on its path other bonds changed too, or an inhibitor was pushed up.", "rev-vdW-DF2": -0.62, "optB88-vdW": -1.02, "HSE06-D3(BJ)": -0.76, "ωB97M-V": -0.8}, {"member": "bare Mo(110)", "note": "Ta(NtBu)(NMe₂)₃ → Ta(NtBu)(NMe₂)₂* + NMe₂*.", "r²SCAN+rVV10": -1.81, "rev-vdW-DF2": -1.47, "optB88-vdW": -1.73}, {"member": "bare Ru(0001)", "note": "Ta(NtBu)(NMe₂)₃ → Ta(NtBu)(NMe₂)₂* + NMe₂*.", "r²SCAN+rVV10": -2.2, "rev-vdW-DF2": -1.55, "optB88-vdW": -1.75}]}]}